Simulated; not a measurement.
{"series": "Local modes of As_Te–P_Te in zinc-blende CdTe, by charge", "what_changes": "the charge", "about": "These values are gathered from the members' own records, and the series may have further members that aren't given here. A pair of members is compared in the methods that have both. The methods disagree on it if two put it in opposite orders, each by more than any stated margin, and it's otherwise too close to tell if one is within that margin. Signs are counted likewise. A percentage is null where the mean size is within the margin. Agreement between methods doesn't show that they're right.", "quantities": [{"quantity": "the harmonic wavenumber of the highest local vibrational mode of the defect's light atoms and their neighbours, in cm⁻¹", "methods_and_checks": ["Plane-wave PAW DFT in VASP, by finite displacements, in cells of 64 to 224 sites. Each method relaxes the defect itself, on one fixed lattice. A mode counts as local only outside the host's phonon bands, so a defect with none may still vibrate faster than one whose mode lies in a gap between them. Another method's value is for the mode that is highest in r²SCAN, though it may not be that method's own highest. It's r²SCAN's value times their ratio, which may be from a smaller cell or fewer k-points. A small v is a vacancy. For modes of heavier atoms, r²SCAN passed a check against 45 measured lines in semiconductors, with none in an oxide. It found no mode for one. Its harmonic values of the rest were 2.0% off on average and 9% at worst, and its changes between defects in one host were 8% off, with the right sign in 269 of the 270 that were over 3%. HSE06 was about 2% off, and PBEsol and RPBE 3 to 4% too low."], "members": [{"member": "+1", "note": "In r²SCAN it lies 127% above the host's phonon bands. The light atom with the largest share is P (76%), which is nearest to As at 2.31 Å and Cd at 2.56 Å.", "r²SCAN": 360.0, "HSE06": 362.0, "PBEsol": 351.0, "RPBE": 345.0}, {"member": "+2", "note": "In r²SCAN it lies 107% above the host's phonon bands. The light atom with the largest share is P (72%), which is nearest to As at 2.34 Å and Cd at 2.51 Å.", "r²SCAN": 328.0, "HSE06": 339.0, "PBEsol": 324.0, "RPBE": 326.0}], "agreement": {"margin": 10.0, "all methods": {"on_each_member's_sign": {"agree": 2, "disagree": 0}, "on_each_pair's_order": {"agree": 1, "disagree": 0}}, "HSE06 against r²SCAN": {"on_each_member's_sign": {"agree": 2, "disagree": 0}, "on_each_pair's_order": {"agree": 1, "disagree": 0}, "mean_difference": 6.5, "mean_absolute_difference_as_percent_of_the_mean_size": 1.9, "mean_absolute_difference_in_changes_between_members_as_percent_of_their_mean_size": 28.1}, "PBEsol against r²SCAN": {"on_each_member's_sign": {"agree": 2, "disagree": 0}, "on_each_pair's_order": {"agree": 1, "disagree": 0}, "mean_difference": -6.5, "mean_absolute_difference_as_percent_of_the_mean_size": 1.9, "mean_absolute_difference_in_changes_between_members_as_percent_of_their_mean_size": 15.6}, "RPBE against r²SCAN": {"on_each_member's_sign": {"agree": 2, "disagree": 0}, "on_each_pair's_order": {"agree": 1, "disagree": 0}, "mean_difference": -8.5, "mean_absolute_difference_as_percent_of_the_mean_size": 2.5, "mean_absolute_difference_in_changes_between_members_as_percent_of_their_mean_size": 40.6}}}]}